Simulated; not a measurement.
{"series": "Reactions of SiH3CH3 in the gas: abstraction at Si–H", "what_changes": "the other molecule", "about": "These values are gathered from the members' own records, and the series may have further members that aren't given here. A pair of members is compared in the methods that have both. The methods disagree on it if two put it in opposite orders, each by more than any stated margin, and it's otherwise too close to tell if one is within that margin. Signs are counted likewise. A percentage is null where the mean size is within the margin. Agreement between methods doesn't show that they're right.", "quantities": [{"quantity": "the reaction's enthalpy at 298 K, in kJ/mol", "methods_and_checks": ["Single points in def2-TZVPD in PySCF, on ωB97X-D3(BJ) structures (or in a few cases ωB97X-V's) that the learned potential OrbMol-v2 proposed, with harmonic thermal terms. Each is one reaction of free molecules in the gas, which was listed by rule, and the pair may react faster in another way. Against measurements on small molecules, ωB97M-V missed three of our five marks. Its reaction enthalpies are off by 7 kJ/mol on average (8%) in 27 cases with no transition metal, which passed, and by 20 (24%) in 14 with one, which missed. Its 16 rates of abstraction are off threefold on average, which passed. Its 12 other rates are off twentyfold, and their changes between like cases by 106%, which missed. The worst are its only two of transition metals: Ti(NMe2)4 with NH3 is ten million times too slow, for no known reason, and Fe(CO)4 with H2, which changes spin, 20,000 times too fast. Its 20 activation energies are off by 7 kJ/mol (42%), which missed. In that order CCSD(T), which lacks that Ti case, is off by 6%, 16%, elevenfold, eightfold and 21%. Four more cases have no calculated rate. Nearly all the rates are of silanes and germanes, and none is of Mo, W, Ru, Rh or Ir, nor of an exchange between centres, a silylation, an addition to an oxo or a transfer of O."], "members": [{"member": "SiH3CH3 + Br → SiH2CH3 + HBr", "ωB97M-V": 33.0, "PW6B95-D3(BJ)": 21.8, "PBE0-D3(BJ)": 11.4, "r²SCAN-D4": 5.4}, {"member": "SiH3CH3 + OH → SiH2CH3 + H2O", "ωB97M-V": -98.4, "PW6B95-D3(BJ)": -103.0, "PBE0-D3(BJ)": -109.1, "r²SCAN-D4": -107.9}], "agreement": {"margin": 4.0, "all methods": {"on_each_member's_sign": {"agree": 2, "disagree": 0}, "on_each_pair's_order": {"agree": 1, "disagree": 0}}, "PW6B95-D3(BJ) against ωB97M-V": {"on_each_member's_sign": {"agree": 2, "disagree": 0}, "on_each_pair's_order": {"agree": 1, "disagree": 0}, "mean_difference": -7.9, "mean_absolute_difference_as_percent_of_the_mean_size": 12.0, "mean_absolute_difference_in_changes_between_members_as_percent_of_their_mean_size": 5.0}, "PBE0-D3(BJ) against ωB97M-V": {"on_each_member's_sign": {"agree": 2, "disagree": 0}, "on_each_pair's_order": {"agree": 1, "disagree": 0}, "mean_difference": -16.1, "mean_absolute_difference_as_percent_of_the_mean_size": 24.6, "mean_absolute_difference_in_changes_between_members_as_percent_of_their_mean_size": 8.3}, "r²SCAN-D4 against ωB97M-V": {"on_each_member's_sign": {"agree": 2, "disagree": 0}, "on_each_pair's_order": {"agree": 1, "disagree": 0}, "mean_difference": -18.6, "mean_absolute_difference_as_percent_of_the_mean_size": 28.2, "mean_absolute_difference_in_changes_between_members_as_percent_of_their_mean_size": 13.8}}}]}